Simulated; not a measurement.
{"property": "ideal shear strength", "host": "SrF2", "host_structure": "fluorite-type", "load": "shear on (0 0 1) along [1 0 0]", "series": ["Ideal strengths of fluorite-type SrF2", "The ideal strength of fluorite-type crystals in shear on (0 0 1) along [1 0 0]"], "definition": "The crystal's (0 0 1) planes, whose normal is z, are sheared evenly towards [1 0 0], which is x, with its atoms and the other five stresses relaxed. The ideal strength is the first peak of the true stress against the engineering strain, along a path that keeps the cell's periodicity and the symmetry that the load leaves. It is an upper bound for a crystal with no defects, and real ones usually fail far below it.", "method": "r²SCAN, PBEsol and RPBE each relaxed the crystal and followed its own path, in VASP 6.6.1 (a patched build), in a cell of 3 atoms with 512 k-points and Gaussian smearing of 0.07 eV. All values are from plane waves to 600 eV and the PAW datasets Sr_sv_GW and F_GW_new. Stresses were corrected for the basis's Pulay stress. An optimiser of ours relaxed whatever the load's symmetry leaves free, until what was left should change the stress by about 1% or 0.02 GPa, though a point, even the peak, can be some 6% high where the crystal is about to give way. The highest point was then nudged, within that symmetry, and relaxed again more tightly. A fall of under 2% or 0.03 GPa isn't counted as a peak. The peak is the highest calculated point, so its strain can be off by half a step, and its stress can be about 2% low. HSE06 is a single point at r²SCAN's peak, on 125 k-points. Its stress is the slope of its energy along that path, with r²SCAN's change to the finer mesh added, so it only estimates its own peak. The runs had no spin. r²SCAN's path was tested near its highest stress, and further back if it was unstable there. The test took the phonons by finite displacements (Phonopy), at the 8 wavevectors of a supercell of 24 atoms with 20 k-points, and long waves in every direction from the elastic constants under that stress. It misses instabilities at other wavevectors, and any that has healed by that strain. Wavevectors are in the conventional cell's reciprocal vectors. A long wave's stiffness isn't given where a phonon at Γ is imaginary. Gaps are those on the k-mesh. There is no spin–orbit coupling, zero-point motion or temperature.", "known_errors": "On the cases calculated so far, the main method missed its check against published measurements, most of them taken from abstracts or at second hand: a crystal's lowest limit in shear differed from the stress at an indenter's first pop-in by 38% (1.9 GPa) at the median of 22 crystals, and was the higher in 12, and the order was right in 83% of the pairs whose measurements differ by over 30%. In a sample of cases, a finer k-mesh with less smearing moved most peaks by under 1%, but several metals' by up to 7%. Where a curve pauses, the mesh can also decide whether that pause counts as the first peak, and so change the value severalfold. Single points in a second code, our DFT code, on the same structures gave most peak stresses within 2%, and all over 1 GPa within 6%. Where PBEsol's peak was estimated in the same way as HSE06's, as a test, it missed that functional's own by 1% at the median, but by over 10% in a few cases.", "peak_stress_GPa": {"r2SCAN": 10.2, "PBEsol": 9.52, "RPBE": 6.33, "HSE06": 9.84}, "agreement": "The methods span 3.87 GPa, or 43% of their mean size.", "strain_at_the_peak_percent": {"r2SCAN": 42.0, "PBEsol": 42.0, "RPBE": 38.5}, "how_the_path_ends": {"r2SCAN, PBEsol and RPBE": "The stress passes through a smooth peak."}, "earlier_instability": "In r²SCAN the path becomes unstable at about 26.2% strain and 8.23 GPa, which is 81% of its highest stress, by a soft phonon at q = (0, 0, 1). Beyond that the crystal would leave this path. It may fail there, or turn into a less symmetric form that carries more, which wasn't followed.", "peak_stress_over_modulus_under_this_load_r2SCAN": 0.309, "unstrained_crystal": {"space_group": "Fm-3m (225)", "conventional_cell_to_which_the_indices_refer": {"r2SCAN": {"a_ang": 5.789}, "PBEsol": {"a_ang": 5.761}, "RPBE": {"a_ang": 5.965}}, "modulus_under_this_load_from_the_elastic_constants_r2SCAN_GPa": 33, "the_same_from_a_parabola_through_the_path's_first_three_points_r2SCAN_GPa": 32, "structure_r2SCAN": {"cell_ang": [[0.0, 2.894, 2.894], [2.894, 0.0, 2.894], [2.894, 2.894, 0.0]], "atoms_ang": ["Sr 0.000 0.000 0.000", "F 1.447 1.447 1.447", "F 4.341 4.341 4.341"]}}, "path_r2SCAN": {"columns": ["strain_percent", "stress_GPa", "energy_meV_per_atom", "volume_change_percent", "strain_along_z_percent", "the_F–F_bond_that_stretches_most_ang", "gap_eV"], "rows": ["0.0 | 0.0 | 0.0 | 0.0 | 0.0 | 2.894 | 7.6", "1.4 | 0.46 | 0.3 | 0.0 | 0.0 | 2.895 | 7.6", "3.5 | 1.14 | 2.0 | 0.0 | 0.0 | 2.897 | 7.59", "7.0 | 2.3 | 8.1 | 0.1 | 0.1 | 2.904 | 7.58", "10.5 | 3.46 | 18.3 | 0.3 | 0.2 | 2.918 | 7.56", "14.0 | 4.6 | 32.7 | 0.5 | 0.3 | 2.936 | 7.52", "17.5 | 5.73 | 51.2 | 0.8 | 0.7 | 2.962 | 7.47", "21.0 | 6.8 | 73.8 | 1.2 | 1.1 | 2.996 | 7.41", "24.5 | 7.8 | 100.4 | 1.6 | 1.7 | 3.037 | 7.32", "28.0 | 8.7 | 130.9 | 2.1 | 2.6 | 3.088 | 7.22", "31.5 | 9.39 | 164.7 | 2.7 | 3.7 | 3.147 | 7.09", "35.0 | 9.88 | 201.2 | 3.3 | 4.9 | 3.213 | 6.94", "38.5 | 10.1 | 239.4 | 4.0 | 6.3 | 3.283 | 6.77", "42.0 | 10.2 | 277.7 | 4.7 | 7.5 | 3.354 | 6.6", "45.5 | 9.98 | 316.1 | 5.4 | 8.9 | 3.428 | 6.42", "49.0 | 9.62 | 352.8 | 6.1 | 10.2 | 3.502 | 6.26"]}, "tests_of_stability_r2SCAN": {"columns": ["strain_percent", "lowest_phonon", "stiffness_of_the_softest_long_wave_GPa"], "rows": ["21.0 | 1.87 THz at q = (0, 0, 1) | 19.3", "24.5 | 1.05 THz at q = (0, 0, 1) | 14.2", "28.0 | 1.10i THz at q = (0, 0, 1) | 8.4", "31.5 | 2.01i THz at q = (0, 1, 0) | –", "35.0 | 2.69i THz at q = (0, 1, 0) | –"]}, "path_PBEsol_strain_percent_and_stress_GPa": "0.0 0.0; 1.4 0.44; 3.5 1.1; 7.0 2.21; 10.5 3.31; 14.0 4.39; 17.5 5.47; 21.0 6.49; 24.5 7.43; 28.0 8.25; 31.5 8.86; 35.0 9.29; 38.5 9.52; 42.0 9.52; 45.5 9.34; 49.0 8.97", "path_RPBE_strain_percent_and_stress_GPa": "0.0 0.0; 1.4 0.33; 3.5 0.81; 7.0 1.62; 10.5 2.41; 14.0 3.18; 17.5 3.91; 21.0 4.59; 24.5 5.18; 28.0 5.66; 31.5 6.03; 35.0 6.25; 38.5 6.33; 42.0 6.27; 45.5 6.12", "at_the_highest_stress_r2SCAN": {"space_group": "C2/m (12)", "stresses_xx_yy_zz_yz_xz_xy_GPa_tension_positive": [0.0, 0.01, 0.01, 0.0, 10.2, 0.0], "bonds_in_the_cell_with_their_lengths_unstrained_and_here_ang": ["2 F–F: 2.89 to 3.35", "4 Sr–F: 2.51 to 2.85", "1 F–F: 2.89 to 3.27", "2 F–F: 2.89 to 2.75", "4 Sr–F: 2.51 to 2.38", "1 F–F: 2.89 to 2.69"], "structure": {"cell_ang": [[1.216, 2.98, 3.113], [3.952, 0.0, 3.113], [2.737, 2.98, 0.0]], "atoms_ang": ["Sr 0.000 0.000 0.000", "F 1.976 1.347 1.556", "F 5.928 4.613 4.669"]}}, "gaps_there_on_HSE06's_mesh_eV": {"HSE06": 7.95, "r2SCAN": 6.61}, "run_times": ["r²SCAN relaxation of the crystal, in VASP (3 atoms): 103 s on 16 vCPUs (AMD EPYC).", "r²SCAN relaxations along the path, in VASP (3 atoms): 766 s on 16 vCPUs (AMD EPYC).", "HSE06 single point at the peak, in VASP (3 atoms): 435 s on 32 vCPUs (AMD EPYC).", "r²SCAN single point at the peak, in VASP (3 atoms): 23 s on 16 vCPUs (AMD EPYC).", "r²SCAN phonons and stiffness of the unstrained crystal, in VASP (24 atoms): 442 s on 32 vCPUs (AMD EPYC).", "r²SCAN phonons and stiffness of the strained crystal, in VASP, 5 runs (24 atoms): 584 to 918 s each on 32 vCPUs (AMD EPYC, Intel Xeon).", "PBEsol relaxation of the crystal, in VASP (3 atoms): 14 s on 16 vCPUs (AMD EPYC).", "PBEsol relaxations along the path, in VASP (3 atoms): 500 s on 16 vCPUs (AMD EPYC).", "RPBE relaxation of the crystal, in VASP (3 atoms): 43 s on 16 vCPUs (AMD EPYC).", "RPBE relaxations along the path, in VASP (3 atoms): 566 s on 16 vCPUs (AMD EPYC)."]}